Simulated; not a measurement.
{"material": "Cmcm ZrTe₅(010) on P6₃/mmc InSe(0001)", "family": "metals on semiconductors and insulators", "design": {"substrate": "InSe", "film": "ZrTe5", "fit": 1}, "method": "One abrupt interface between two stoichiometric slabs in vacuum, at 0 K, with the film strained to the substrate. Indices are on the axes of each space group's standard setting. Each crystal was relaxed beforehand in r²SCAN+rVV10 in VASP. The learned potential PET-MAD ranked its faces and endings, and with D3 chose the arrangement, and but for magnetic metals and some other magnets set the film's thinning and inner displacements and each slab's far face, which DFT holds as they are. r²SCAN+rVV10 in our DFT code (PAW, 480 eV, dipole correction) relaxed up to 6 Å on each side of the interface, and the same atoms of each slab alone, for up to three pairs of endings. The values are those of the pair with the highest work of separation less the cost of its two cuts, which is the potential's less what the bare slabs gain in DFT. Band edges are those of the unstrained bulk crystals in HSE06, plus any spin–orbit shift from r²SCAN in VASP, lined up by the atoms' potentials in each slab's middle, and followed to the interface along any field there.", "check_against_measurements": {"summary": "The barriers were compared with published measurements on 249 pairs, whatever face was measured and with a pair's two barriers related by its measured gap, and were 0.45 eV off for electrons and 0.53 for holes (root mean square), with the largest misses on wide gaps. Their differences between two substrates under one metal beat predicting none, though for electrons only narrowly without the gaps of over 5 eV, but those between two metals on one substrate didn't: they were 0.44 eV off against 0.38, though 70% of those measured at 0.2 eV or more had the right sign. The works were compared with those of 62 pairs, mostly from liquid drops on ceramics or glass and then raised by 28% (the median by which the solid metals' calculated surface energies exceed their liquids' measured surface tensions), and were 0.76 J/m² too high on average, most of all on nitrides, SiC and diamond, and their differences were worse than predicting none (1.04 against 0.54 J/m²). The dipole is unchecked. Where two metals' barriers were calculated to differ by 0.65 eV or more, the measured difference was typically a third of that, so a ranking of metals is the calculation's, and may not hold in real contacts. The 25 electron barriers that were calculated at 0.6 eV or less, with 1.5 eV or more for holes, were 0.5 eV too low on average. About a fifth of the library was added after this comparison: most of its magnets, ordered alloys and semimetals, every crystal of over 24 atoms, and those with Pr, Nd or a noble gas. Eleven electron barriers with those metals, seven of them Cr's, were then 0.77 eV off, or 0.43 without Cr on BN, which was 2.2 eV too low. Three more were stopped unfinished.", "properties": {"electron barrier": {"bar": "missed, with an error in a change of substrate of 0.63 eV, against a bar of 0.40 and 1.31 for predicting no change", "least_change_taken_as_resolved": "0.65 eV"}, "hole barrier": {"bar": "missed, with an error in a change of substrate of 0.80 eV, against a bar of 0.40 and 1.71 for predicting no change", "least_change_taken_as_resolved": "0.8 eV"}}, "failed": {"a barrier's change between two metals on one substrate": "an error of 0.44 eV, against a bar of 0.40 and 0.38 for predicting no change", "work of separation": "an error in a change of 1.04 J/m², against a bar of 0.45 and 0.54 for predicting no change"}}, "known_limit": "Against measurements of liquid metals on crystals with a gap, this method's works of separation did worse than predicting no change. They are those of ideal, clean faces, and can be many times the measured ones, above all on diamond, SiC and nitrides.", "warnings": ["Nothing tests how far the two crystals would react in time, or whether this interface could be grown. Other faces, endings or oxygen contents can give very different values."], "caution": "Some of these results are doubtful; see the notes after them.", "substrate": {"formula": "InSe", "space_group": "P6_3/mmc", "lattice_lengths_A": [4.026, 4.026, 16.911], "face": "(0001)", "cells_in_the_ending": 1, "outer_planes_before_relaxing": "Se, In at 1.3 Å", "on_the_relaxed_bare_face": "each element's outermost atom lies at a depth of 0.0 Å for Se and 1.3 Å for In", "hse06_gap_eV": 1.12, "r2scan_rvv10_gap_without_spin_orbit_coupling_eV": 0.81, "spin_orbit_coupling_included": true, "bare_ionisation_energy_eV": 5.69, "bare_electron_affinity_eV": 4.57}, "film": {"formula": "ZrTe5", "space_group": "Cmcm", "lattice_lengths_A": [4.016, 14.85, 13.684], "face": "(010)", "cells_in_the_ending": 1, "outer_planes_before_relaxing": "Te₂, ZrTe at 1.6 Å, Te₂ at 2.1 Å", "on_the_relaxed_bare_face": "each element's outermost atom lies at a depth of 0.0 Å for Te and 1.7 Å for Zr", "note": "The lattice lengths are the unstrained crystal's, and the bare levels the strained film's.", "bare_work_function_eV": 4.56}, "fit": "1 cell of ZrTe₅(010) on 4 of InSe(0001), with [100] along [11-20], in 56.1 Å² and 72 atoms; the film is strained by +1.9% and +0.2% in the plane and −0.7% along its normal", "values": {"electron_barrier_eV": 0.1, "hole_barrier_eV": 1.02, "work_of_separation_J_per_m2": 0.18, "shortest_distance_across_A": 3.78, "interface_dipole_eV": -0.11}, "standard_errors": {"electron_barrier_eV": 0.2, "hole_barrier_eV": 0.2, "interface_dipole_eV": 0.2}, "definitions": {"electron_barrier_eV": "The substrate's conduction edge less the Fermi level.", "hole_barrier_eV": "The Fermi level less the substrate's valence edge.", "work_of_separation_J_per_m2": "The energy to part the interface into two relaxed slabs, with the film still strained.", "shortest_distance_across_A": "The shortest distance between an atom of the substrate and one of the film.", "interface_dipole_eV": "How far joining raises the film's levels against the substrate's, from where a common vacuum level puts them.", "standard_errors": "Rough allowances for tied endings, a field in a slab, charge in r²SCAN's bands or a semimetal's gap on the k-mesh. They aren't statistical, and leave out the method's own error."}, "search": ["the learned potential PET-MAD, with D3's dispersion, relaxed 32 placings, and has a work of separation of 0.19 J/m² for this one", "InSe ends, before relaxing and in one cell of its face, in Se, In at 1.3 Å", "ZrTe₅ ends, before relaxing and in one cell of its face, in Te₂, ZrTe at 1.6 Å, Te₂ at 2.1 Å"], "other_endings": [], "bonding": "shortest distance across 3.78 Å (Te–Se, the film's atom first); contacts within 1.17 times their covalent radii and 0.7 Å of both atoms' shortest: none", "structure": {"cell_A": [[4.026, 0.0, 0.0], [0.0, 13.945, 0.0], [0.0, 0.0, 51.2]], "symbols": "Se In In Se Se In In Se Se In In Se Se In In Se Se In In Se Se In In Se Se In In Se Se In In Se Se In In Se Se In In Se Se In In Se Se In In Se Te Te Te Zr Te Te Te Te Zr Te Te Te Te Te Te Zr Te Te Te Te Zr Te Te Te", "substrate_atoms": 48, "positions_from_the_learned_potential_A": [[0.01, 2.33, 6.65], [2.02, 1.17, 7.92], [2.01, 1.16, 10.72], [0.0, 2.32, 11.98], [2.01, 1.16, 15.11], [0.0, 2.32, 16.38], [0.0, 2.32, 19.17], [2.01, 1.16, 20.44], [0.0, 2.32, 23.57], [2.01, 1.16, 24.83], [2.01, 1.14, 27.63], [4.02, 2.3, 28.9], [2.02, 5.82, 6.65], [0.01, 4.66, 7.92], [0.0, 4.65, 10.72], [2.01, 5.81, 11.98], [0.0, 4.65, 15.11], [2.01, 5.81, 16.38], [2.01, 5.81, 19.17], [0.0, 4.65, 20.44], [2.01, 5.81, 23.57], [4.03, 4.65, 24.84], [4.02, 4.62, 27.62], [2.01, 5.8, 28.87], [0.01, 9.3, 6.65], [2.02, 8.14, 7.92], [2.01, 8.13, 10.72], [0.0, 9.3, 11.98], [2.01, 8.13, 15.11], [0.0, 9.3, 16.38], [0.0, 9.3, 19.17], [2.01, 8.13, 20.44], [0.0, 9.3, 23.57], [2.01, 8.14, 24.84], [2.01, 8.13, 27.64], [4.02, 9.3, 28.91], [2.02, 12.79, 6.65], [0.01, 11.63, 7.92], [0.0, 11.62, 10.72], [2.01, 12.78, 11.98], [0.0, 11.62, 15.11], [2.01, 12.78, 16.38], [2.01, 12.78, 19.17], [0.0, 11.62, 20.44], [2.01, 12.78, 23.57], [0.0, 11.62, 24.84], [4.02, 11.62, 27.64], [2.01, 12.78, 28.92], [4.02, 0.2, 44.55], [4.02, 11.39, 44.55], [2.01, 5.83, 43.18], [2.01, 12.78, 42.85], [4.02, 8.41, 42.47], [4.02, 3.19, 42.47], [2.01, 10.18, 41.31], [2.01, 1.42, 41.31], [0.0, 5.8, 40.97], [4.02, 12.8, 40.65], [2.01, 4.43, 39.27], [2.02, 7.18, 39.27], [2.01, 0.21, 37.19], [2.02, 11.4, 37.2], [4.02, 5.96, 35.91], [0.0, 12.78, 35.49], [2.01, 8.41, 35.17], [2.01, 3.19, 35.23], [4.02, 10.17, 33.96], [4.02, 1.43, 34.02], [2.01, 5.81, 33.72], [2.01, 12.92, 33.27], [4.02, 4.41, 32.04], [4.02, 7.15, 32.01]], "relaxed_positions_A": [[0.01, 2.33, 6.65], [2.02, 1.17, 7.92], [2.01, 1.16, 10.72], [0.0, 2.32, 11.98], [2.01, 1.16, 15.11], [0.0, 2.32, 16.38], [0.0, 2.32, 19.17], [2.01, 1.16, 20.44], [0.0, 2.32, 23.57], [2.01, 1.16, 24.83], [2.01, 1.14, 27.61], [4.02, 2.3, 28.88], [2.02, 5.82, 6.65], [0.01, 4.66, 7.92], [0.0, 4.65, 10.72], [2.01, 5.81, 11.98], [0.0, 4.65, 15.11], [2.01, 5.81, 16.38], [2.01, 5.81, 19.17], [0.0, 4.65, 20.44], [2.01, 5.81, 23.57], [4.03, 4.65, 24.83], [4.02, 4.62, 27.61], [2.01, 5.8, 28.85], [0.01, 9.3, 6.65], [2.02, 8.14, 7.92], [2.01, 8.13, 10.72], [0.0, 9.3, 11.98], [2.01, 8.13, 15.11], [0.0, 9.3, 16.38], [0.0, 9.3, 19.17], [2.01, 8.13, 20.44], [0.0, 9.3, 23.57], [2.01, 8.14, 24.83], [2.01, 8.14, 27.62], [4.02, 9.31, 28.89], [2.02, 12.79, 6.65], [0.01, 11.63, 7.92], [0.0, 11.62, 10.72], [2.01, 12.78, 11.98], [0.0, 11.62, 15.11], [2.01, 12.78, 16.38], [2.01, 12.78, 19.17], [0.0, 11.62, 20.44], [2.01, 12.78, 23.57], [-0.0, 11.63, 24.83], [4.02, 11.63, 27.62], [2.01, 12.78, 28.91], [4.02, 0.22, 44.6], [4.02, 11.42, 44.59], [2.01, 5.85, 43.22], [2.01, 12.8, 42.9], [4.02, 8.43, 42.52], [4.02, 3.22, 42.52], [2.01, 10.21, 41.36], [2.01, 1.44, 41.36], [0.0, 5.83, 41.01], [4.02, 12.82, 40.69], [2.01, 4.45, 39.32], [2.01, 7.2, 39.32], [2.01, 0.23, 37.24], [2.02, 11.43, 37.24], [4.02, 5.78, 35.91], [-0.0, 12.81, 35.54], [2.01, 8.46, 35.17], [2.01, 3.25, 35.22], [4.03, 10.25, 33.99], [4.02, 1.46, 34.04], [2.01, 5.83, 33.71], [2.01, 12.76, 33.31], [4.02, 4.44, 32.04], [4.02, 7.17, 32.0]], "largest_force_eV_per_A": 0.068}, "notes_on_the_results": {"warnings": ["The Fermi level has reached r²SCAN's own conduction band, whose carriers hold it back, so the barriers are less sure. The edges are read just behind the relaxed atoms.", "ZrTe₅ has few states at its Fermi level, which its faces, strain or doping can therefore move, and it's calculated without spin–orbit coupling. On this k-mesh its slab shows a gap of 0.25 eV, within which that level is unsure, and the standard errors allow half of it."]}, "run_times": ["structure search with the learned potential PET-MAD and D3 (72 atoms): 104 s on 16 vCPUs (AMD EPYC).", "r²SCAN+rVV10 potentials and edges of a bulk crystal in our DFT code (8 atoms): 8 s on 16 vCPUs (Intel Xeon).", "HSE06 band edges of a bulk crystal in our DFT code (8 atoms): 14 s on 16 vCPUs (Intel Xeon).", "r²SCAN+rVV10 relaxation of a slab in our DFT code, 3 runs (24 to 72 atoms): 37 to 167 s each on 16 vCPUs (Intel Xeon).", "r²SCAN+rVV10 single point of a slab in our DFT code (72 atoms): 303 s on 60 vCPUs (Intel Xeon).", "r²SCAN+rVV10 single point of a slab in our DFT code, 2 runs (24 to 48 atoms): 59 to 477 s each on 16 vCPUs (Intel Xeon)."]}